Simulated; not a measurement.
{"material": "Pnnm FeAs₂(001) on P-3m1 Mg₃Nb₆O₁₁(0001)", "family": "junctions of semiconductors and insulators", "design": {"substrate": "Mg3Nb6O11", "film": "FeAs2", "fit": 1}, "method": "One abrupt interface between two stoichiometric slabs in vacuum, at 0 K, with the film strained to the substrate. Indices are on the axes of each space group's standard setting. Each crystal was relaxed beforehand in r²SCAN+rVV10 in VASP. The learned potential PET-MAD ranked its faces and endings, and with D3 chose the arrangement, and but for magnetic metals and some other magnets set the film's thinning and inner displacements and each slab's far face, which DFT holds as they are. r²SCAN+rVV10 in our DFT code (PAW, 480 eV, dipole correction) relaxed up to 6 Å on each side of the interface, and the same atoms of each slab alone, for up to three pairs of endings. The values are those of the pair with the highest work of separation less the cost of its two cuts, which is the potential's less what the bare slabs gain in DFT. Band edges are those of the unstrained bulk crystals in HSE06, plus any spin–orbit shift from r²SCAN in VASP, lined up by the atoms' potentials in each slab's middle, and followed to the interface along any field there.", "check_against_measurements": {"summary": "The valence offsets were compared with published measurements on 103 pairs, whatever face was measured, and the conduction offsets on 40, many of them derived from measured gaps. They were 0.91 and 0.93 eV off (root mean square). Half of the valence offsets were within 0.38 eV, but 19 missed by over 1 eV, and the worst by 3.9 eV. Sorted afterwards, those with a face that is said to be made neutral by a partly filled plane, or with a warning of a field, did no better than predicting no change, and those with a gap of over 6 eV were about 1.2 eV off. The work and the dipole are unchecked. About a fifth of the library was added after this comparison: most of its magnets, ordered alloys and semimetals, every crystal of over 24 atoms, and those with Pr, Nd or a noble gas.", "properties": {"valence offset": {"bar": "missed, with a mean error in a change of 0.92 eV, against a bar of 0.35 and 1.76 for predicting no change", "least_change_taken_as_resolved": "0.95 eV"}, "conduction offset": {"bar": "missed, with a mean error in a change of 0.70 eV, against a bar of 0.35 and 1.42 for predicting no change", "least_change_taken_as_resolved": "0.95 eV"}}}, "warnings": ["FeAs₂ is taken to have no magnetic order, and so has no spin here, whether or not r²SCAN would give it a moment.", "Nothing tests how far the two crystals would react in time, or whether this interface could be grown. Other faces, endings or oxygen contents can give very different values."], "caution": "Some of these results are doubtful; see the notes after them.", "substrate": {"formula": "Mg3Nb6O11", "space_group": "P-3m1", "lattice_lengths_A": [6.031, 6.031, 7.445], "face": "(0001)", "cells_in_the_ending": 2, "outer_planes_before_relaxing": "Mg, Mg₂ at 0.6 Å, O₈ at 1.3 Å, Nb₆ at 2.6 Å", "on_the_relaxed_bare_face": "each element's outermost atom lies at a depth of 0.0 Å for Mg, 1.2 Å for O and 2.5 Å for Nb", "hse06_gap_eV": 1.18, "r2scan_rvv10_gap_without_spin_orbit_coupling_eV": 0.48, "spin_orbit_coupling_included": true, "bare_ionisation_energy_eV": 3.71, "bare_electron_affinity_eV": 2.53}, "film": {"formula": "FeAs2", "space_group": "Pnnm", "lattice_lengths_A": [5.241, 5.952, 2.864], "face": "(001)", "cells_in_the_ending": 1, "outer_planes_before_relaxing": "FeAs₂, FeAs₂ at 1.4 Å, FeAs₂ at 2.9 Å", "on_the_relaxed_bare_face": "each element's outermost atom lies at a depth of 0.0 Å for As and 0.1 Å for Fe", "note": "The lattice lengths are the unstrained crystal's, and the bare levels the strained film's.", "hse06_gap_eV": 1.32, "r2scan_rvv10_gap_without_spin_orbit_coupling_eV": 0.52, "spin_orbit_coupling_included": true, "bare_ionisation_energy_eV": 5.24, "bare_electron_affinity_eV": 3.91}, "fit": "2 cells of FeAs₂(001) on 2 of Mg₃Nb₆O₁₁(0001), with [010] along [2-1-10], in 63.0 Å² and 216 atoms; the film is strained by +1.3% and −0.3% in the plane and +0.0% along its normal", "values": {"valence_offset_eV": -0.36, "conduction_offset_eV": -0.22, "work_of_separation_J_per_m2": 1.42, "shortest_distance_across_A": 2.01, "interface_dipole_eV": 1.16, "alignment": "staggered (type II), with the lower conduction edge in FeAs₂ and the higher valence edge in Mg₃Nb₆O₁₁"}, "standard_errors": {}, "definitions": {"valence_offset_eV": "The film's valence edge less the substrate's.", "conduction_offset_eV": "The film's conduction edge less the substrate's.", "work_of_separation_J_per_m2": "The energy to part the interface into two relaxed slabs, with the film still strained.", "shortest_distance_across_A": "The shortest distance between an atom of the substrate and one of the film.", "interface_dipole_eV": "How far joining raises the film's levels against the substrate's, from where a common vacuum level puts them."}, "search": ["the learned potential PET-MAD, with D3's dispersion, relaxed 32 placings, and has a work of separation of 1.60 J/m² for this one", "Mg₃Nb₆O₁₁(0001) is made neutral by a partly filled outer plane, and ends, before relaxing and in 2 cells of its face, in Mg, Mg₂ at 0.6 Å, O₈ at 1.3 Å, Nb₆ at 2.6 Å", "FeAs₂ ends, before relaxing and in one cell of its face, in FeAs₂, FeAs₂ at 1.4 Å, FeAs₂ at 2.9 Å"], "other_endings": [], "bonding": "shortest distance across 2.01 Å (Fe–O, the film's atom first); contacts within 1.17 times their covalent radii and 0.7 Å of both atoms' shortest: Fe–O 3.2 per nm² at 2.01–2.19 Å, As–Mg 12.7 per nm² at 2.56–3.01 Å, Fe–Mg 4.8 per nm² at 2.62–3.17 Å", "structure": {"cell_A": [[-3.016, 5.223, 0.0], [-9.047, -5.223, 0.0], [0.0, 0.0, 60.48]], "symbols": "Mg Mg Mg O O O O O O O O Nb Nb Nb Nb Nb Nb O O O O O O Nb Nb Nb Nb Nb Nb O O O O O O O O Mg Mg Mg Mg Mg Mg O O O O O O O O Nb Nb Nb Nb Nb Nb O O O O O O Nb Nb Nb Nb Nb Nb O O O O O O O O Mg Mg Mg Mg Mg Mg O O O O O O O O Nb Nb Nb Nb Nb Nb O O O O O O Nb Nb Nb Nb Nb Nb O O O O O O O O Mg Mg Mg Fe As As Fe As As Fe As As Fe As As Fe As As Fe As As Fe As As Fe As As Fe As As Fe As As Fe As As Fe As As Fe As As Fe As As Fe As As Fe As As Fe As As Fe As As Fe As As Fe As As Fe As As Fe As As Fe As As Fe As As Fe As As Fe As As Fe As As Fe As As Fe As As Fe As As Fe As As Fe As As", "substrate_atoms": 120, "positions_from_the_learned_potential_A": [[-12.02, 0.02, 7.9], [-2.99, -1.72, 8.86], [-9.07, -1.75, 8.77], [-6.02, 1.68, 9.27], [-4.37, 4.44, 9.12], [-4.57, -0.83, 9.27], [-9.04, -3.62, 9.16], [-7.51, -0.85, 9.28], [-10.67, -0.8, 9.16], [-2.99, 1.76, 9.47], [-6.05, -3.49, 9.45], [-3.01, 3.61, 10.51], [-4.63, 0.81, 10.45], [-1.4, 0.81, 10.51], [-6.03, -1.61, 10.44], [-7.64, -4.41, 10.52], [-7.42, 0.81, 10.44], [-10.53, -2.6, 11.62], [-4.54, 2.63, 11.63], [-3.01, -0.02, 11.63], [-4.52, -2.61, 11.64], [-7.56, -2.61, 11.64], [-9.05, -0.01, 11.64], [-6.03, 1.6, 12.77], [-4.41, 4.42, 12.78], [-4.64, -0.81, 12.77], [-9.04, -3.61, 12.79], [-7.42, -0.8, 12.77], [-10.67, -0.8, 12.79], [-6.03, 3.48, 13.97], [-9.05, -1.74, 13.97], [-3.02, 3.59, 14.08], [-4.62, 0.82, 14.08], [-1.41, 0.82, 14.08], [-6.03, -1.63, 14.08], [-10.65, 0.82, 14.08], [-7.44, 0.82, 14.08], [-3.02, 1.74, 14.79], [-6.03, -3.48, 14.79], [0.0, 0.0, 15.36], [-6.03, 0.0, 15.36], [-6.03, 3.48, 15.93], [-9.05, -1.74, 15.93], [-6.03, 1.63, 16.64], [-4.43, 4.41, 16.64], [-4.62, -0.82, 16.64], [-9.05, -3.59, 16.64], [-7.44, -0.82, 16.64], [-10.65, -0.82, 16.64], [-3.02, 1.74, 16.75], [-6.03, -3.48, 16.75], [-3.02, 3.61, 17.94], [-4.63, 0.81, 17.94], [-1.4, 0.81, 17.94], [-6.03, -1.61, 17.94], [-10.66, 0.81, 17.94], [-7.43, 0.81, 17.94], [-1.51, 2.61, 19.08], [-4.52, 2.61, 19.08], [-3.02, -0.0, 19.08], [-4.52, -2.61, 19.08], [-7.54, -2.61, 19.08], [-9.05, -0.0, 19.08], [-6.03, 1.61, 20.22], [-1.4, -0.81, 20.22], [-4.63, -0.81, 20.22], [-9.05, -3.61, 20.22], [-7.43, -0.81, 20.22], [-10.66, -0.81, 20.22], [-6.03, 3.48, 21.41], [-9.05, -1.74, 21.41], [-3.02, 3.59, 21.52], [-4.62, 0.82, 21.52], [-1.41, 0.82, 21.52], [-6.03, -1.63, 21.52], [-10.65, 0.82, 21.52], [-7.44, 0.82, 21.52], [-3.02, 1.74, 22.24], [-6.03, -3.48, 22.24], [0.0, 0.0, 22.81], [-6.03, 0.0, 22.81], [-6.03, 3.48, 23.37], [-9.05, -1.74, 23.37], [-6.03, 1.63, 24.09], [-4.43, 4.41, 24.09], [-4.62, -0.82, 24.09], [-9.05, -3.59, 24.09], [-7.44, -0.82, 24.09], [-10.65, -0.82, 24.09], [-3.02, 1.74, 24.2], [-6.03, -3.48, 24.2], [-3.02, 3.61, 25.4], [-4.63, 0.81, 25.41], [-1.4, 0.81, 25.4], [-6.02, -1.61, 25.37], [-10.68, 0.8, 25.39], [-7.42, 0.81, 25.37], [-10.53, -2.59, 26.52], [-4.54, 2.61, 26.52], [-3.03, -0.0, 26.52], [-4.55, -2.62, 26.54], [-7.57, -2.62, 26.46], [-9.07, -0.03, 26.47], [-6.04, 1.59, 27.71], [-1.4, -0.79, 27.73], [-4.65, -0.8, 27.71], [-9.06, -3.6, 27.76], [-7.49, -0.86, 27.56], [-10.67, -0.81, 27.75], [-3.05, -1.75, 28.7], [-9.06, -1.72, 29.06], [-3.04, 3.5, 28.85], [-4.69, 0.79, 29.07], [-1.49, 0.87, 28.87], [-6.1, -1.67, 28.88], [-7.49, -4.32, 28.77], [-7.5, 0.71, 28.89], [-2.97, 1.77, 29.74], [-8.93, 1.76, 29.58], [-7.1, -0.69, 30.29], [-1.12, -0.62, 52.45], [-1.4, 1.66, 52.58], [-3.84, 2.33, 52.58], [-9.41, -1.92, 51.22], [-3.0, -0.74, 51.23], [-11.3, -0.5, 51.24], [-1.12, -0.62, 49.73], [-1.41, 1.74, 49.76], [-3.84, 2.25, 49.76], [-9.41, -1.92, 48.33], [-2.98, -0.74, 48.34], [-11.31, -0.49, 48.34], [-1.11, -0.62, 46.91], [-1.41, 1.74, 46.91], [-3.84, 2.25, 46.91], [-9.41, -1.92, 45.48], [-2.99, -0.74, 45.48], [-11.31, -0.49, 45.48], [-1.11, -0.62, 44.05], [-1.41, 1.74, 44.05], [-3.84, 2.25, 44.05], [-9.41, -1.92, 42.62], [-2.99, -0.74, 42.61], [-11.31, -0.49, 42.61], [-1.11, -0.62, 41.18], [-1.41, 1.74, 41.18], [-3.84, 2.25, 41.18], [-9.41, -1.92, 39.75], [-2.99, -0.74, 39.75], [-11.31, -0.49, 39.75], [-1.11, -0.62, 38.32], [-1.41, 1.74, 38.32], [-3.84, 2.25, 38.32], [-9.41, -1.92, 36.89], [-2.99, -0.74, 36.89], [-11.31, -0.49, 36.89], [-1.12, -0.62, 35.46], [-1.41, 1.75, 35.45], [-3.84, 2.24, 35.46], [-9.42, -1.91, 34.04], [-2.99, -0.74, 34.05], [-11.3, -0.49, 34.06], [-1.11, -0.62, 32.59], [-1.4, 1.76, 32.51], [-3.84, 2.25, 32.52], [-9.41, -1.88, 31.15], [-3.01, -0.74, 31.3], [-11.29, -0.55, 31.32], [-5.64, -3.23, 52.45], [-5.92, -0.95, 52.58], [-8.37, -0.28, 52.58], [-4.88, 0.69, 51.22], [-7.52, -3.35, 51.23], [-6.77, 2.11, 51.24], [-5.64, -3.23, 49.73], [-5.93, -0.88, 49.76], [-8.36, -0.36, 49.76], [-4.89, 0.69, 48.33], [-7.51, -3.35, 48.34], [-6.79, 2.12, 48.34], [-5.64, -3.23, 46.91], [-5.93, -0.87, 46.91], [-8.37, -0.36, 46.91], [-4.89, 0.69, 45.48], [-7.51, -3.35, 45.48], [-6.79, 2.12, 45.48], [-5.64, -3.23, 44.05], [-5.93, -0.87, 44.05], [-8.37, -0.36, 44.05], [-4.89, 0.69, 42.62], [-7.51, -3.35, 42.61], [-6.79, 2.12, 42.61], [-5.64, -3.23, 41.18], [-5.93, -0.87, 41.18], [-8.37, -0.36, 41.18], [-4.89, 0.69, 39.75], [-7.51, -3.35, 39.75], [-6.79, 2.12, 39.75], [-5.64, -3.23, 38.32], [-5.93, -0.87, 38.32], [-8.37, -0.36, 38.32], [-4.89, 0.69, 36.89], [-7.51, -3.35, 36.89], [-6.79, 2.12, 36.89], [-5.64, -3.23, 35.45], [-5.93, -0.86, 35.47], [-8.36, -0.37, 35.47], [-4.88, 0.69, 34.03], [-7.54, -3.35, 34.06], [-6.76, 2.12, 34.04], [-5.63, -3.23, 32.56], [-5.87, -0.87, 32.59], [-8.41, -0.37, 32.58], [-4.85, 0.68, 31.19], [-7.68, -3.38, 31.45], [-6.68, 2.13, 31.34]], "relaxed_positions_A": [[-12.02, 0.02, 7.9], [-2.99, -1.72, 8.86], [-9.07, -1.75, 8.77], [-6.02, 1.68, 9.27], [-4.37, 4.44, 9.12], [-4.57, -0.83, 9.27], [-9.04, -3.62, 9.16], [-7.51, -0.85, 9.28], [-10.67, -0.8, 9.16], [-2.99, 1.76, 9.47], [-6.05, -3.49, 9.45], [-3.01, 3.61, 10.51], [-4.63, 0.81, 10.45], [-1.4, 0.81, 10.51], [-6.03, -1.61, 10.44], [-7.64, -4.41, 10.52], [-7.42, 0.81, 10.44], [-10.53, -2.6, 11.62], [-4.54, 2.63, 11.63], [-3.01, -0.02, 11.63], [-4.52, -2.61, 11.64], [-7.56, -2.61, 11.64], [-9.05, -0.01, 11.64], [-6.03, 1.6, 12.77], [-4.41, 4.42, 12.78], [-4.64, -0.81, 12.77], [-9.04, -3.61, 12.79], [-7.42, -0.8, 12.77], [-10.67, -0.8, 12.79], [-6.03, 3.48, 13.97], [-9.05, -1.74, 13.97], [-3.02, 3.59, 14.08], [-4.62, 0.82, 14.08], [-1.41, 0.82, 14.08], [-6.03, -1.63, 14.08], [-10.65, 0.82, 14.08], [-7.44, 0.82, 14.08], [-3.02, 1.74, 14.79], [-6.03, -3.48, 14.79], [0.0, 0.0, 15.36], [-6.03, 0.0, 15.36], [-6.03, 3.48, 15.93], [-9.05, -1.74, 15.93], [-6.03, 1.63, 16.64], [-4.43, 4.41, 16.64], [-4.62, -0.82, 16.64], [-9.05, -3.59, 16.64], [-7.44, -0.82, 16.64], [-10.65, -0.82, 16.64], [-3.02, 1.74, 16.75], [-6.03, -3.48, 16.75], [-3.02, 3.61, 17.94], [-4.63, 0.81, 17.94], [-1.4, 0.81, 17.94], [-6.03, -1.61, 17.94], [-10.66, 0.81, 17.94], [-7.43, 0.81, 17.94], [-1.51, 2.61, 19.08], [-4.52, 2.61, 19.08], [-3.02, 0.0, 19.08], [-4.52, -2.61, 19.08], [-7.54, -2.61, 19.08], [-9.05, 0.0, 19.08], [-6.03, 1.61, 20.22], [-1.4, -0.81, 20.22], [-4.63, -0.81, 20.22], [-9.05, -3.61, 20.22], [-7.43, -0.81, 20.22], [-10.66, -0.81, 20.22], [-6.03, 3.48, 21.41], [-9.05, -1.74, 21.41], [-3.02, 3.59, 21.52], [-4.62, 0.82, 21.52], [-1.41, 0.82, 21.52], [-6.03, -1.63, 21.52], [-10.65, 0.82, 21.52], [-7.44, 0.82, 21.52], [-3.02, 1.74, 22.24], [-6.03, -3.48, 22.24], [0.0, 0.0, 22.81], [-6.03, 0.0, 22.81], [-6.03, 3.48, 23.37], [-9.05, -1.74, 23.37], [-6.03, 1.63, 24.09], [-4.43, 4.41, 24.09], [-4.62, -0.82, 24.09], [-9.05, -3.59, 24.09], [-7.44, -0.82, 24.09], [-10.65, -0.82, 24.09], [-3.02, 1.74, 24.2], [-6.03, -3.48, 24.2], [-3.02, 3.61, 25.4], [-4.63, 0.81, 25.41], [-1.4, 0.81, 25.4], [-6.02, -1.62, 25.37], [-10.68, 0.8, 25.38], [-7.43, 0.81, 25.37], [-10.53, -2.6, 26.5], [-4.54, 2.6, 26.52], [-3.03, -0.0, 26.52], [-4.56, -2.64, 26.55], [-7.56, -2.63, 26.47], [-9.06, -0.02, 26.47], [-6.05, 1.6, 27.7], [-1.4, -0.79, 27.72], [-4.65, -0.81, 27.7], [-9.07, -3.61, 27.75], [-7.51, -0.87, 27.56], [-10.67, -0.83, 27.74], [-3.04, -1.74, 28.69], [-9.12, -1.73, 29.14], [-3.03, 3.49, 28.85], [-4.73, 0.77, 29.06], [-1.5, 0.85, 28.87], [-6.1, -1.67, 28.88], [-7.51, -4.34, 28.76], [-7.51, 0.7, 28.87], [-3.03, 1.74, 29.66], [-8.96, 1.75, 29.52], [-6.99, -0.62, 30.29], [-1.1, -0.58, 52.52], [-1.38, 1.7, 52.64], [-3.83, 2.37, 52.64], [-9.39, -1.88, 51.28], [-2.98, -0.7, 51.3], [-11.28, -0.46, 51.3], [-1.1, -0.58, 49.8], [-1.39, 1.78, 49.83], [-3.82, 2.3, 49.83], [-9.39, -1.88, 48.4], [-2.97, -0.7, 48.41], [-11.29, -0.45, 48.4], [-1.1, -0.58, 46.97], [-1.39, 1.78, 46.98], [-3.83, 2.29, 46.97], [-9.4, -1.88, 45.54], [-2.97, -0.7, 45.54], [-11.29, -0.45, 45.54], [-1.1, -0.58, 44.11], [-1.39, 1.78, 44.11], [-3.83, 2.29, 44.11], [-9.4, -1.88, 42.68], [-2.97, -0.7, 42.68], [-11.29, -0.45, 42.68], [-1.1, -0.58, 41.25], [-1.39, 1.78, 41.25], [-3.83, 2.29, 41.25], [-9.4, -1.88, 39.82], [-2.97, -0.7, 39.81], [-11.29, -0.45, 39.81], [-1.1, -0.58, 38.38], [-1.39, 1.78, 38.38], [-3.83, 2.29, 38.38], [-9.4, -1.88, 36.95], [-2.97, -0.7, 36.95], [-11.29, -0.45, 36.95], [-1.1, -0.58, 35.5], [-1.39, 1.79, 35.5], [-3.83, 2.28, 35.5], [-9.4, -1.87, 34.09], [-2.98, -0.69, 34.11], [-11.29, -0.45, 34.11], [-1.11, -0.57, 32.66], [-1.38, 1.82, 32.54], [-3.83, 2.31, 32.5], [-9.4, -1.82, 31.13], [-3.0, -0.71, 31.36], [-11.3, -0.48, 31.36], [-5.62, -3.19, 52.52], [-5.9, -0.91, 52.64], [-8.35, -0.24, 52.64], [-4.87, 0.73, 51.28], [-7.51, -3.31, 51.3], [-6.76, 2.15, 51.3], [-5.62, -3.19, 49.8], [-5.91, -0.83, 49.83], [-8.35, -0.32, 49.83], [-4.87, 0.73, 48.4], [-7.49, -3.31, 48.41], [-6.77, 2.16, 48.4], [-5.62, -3.19, 46.97], [-5.91, -0.83, 46.98], [-8.35, -0.32, 46.97], [-4.87, 0.73, 45.54], [-7.49, -3.31, 45.54], [-6.77, 2.16, 45.54], [-5.62, -3.19, 44.11], [-5.91, -0.83, 44.11], [-8.35, -0.32, 44.11], [-4.87, 0.73, 42.68], [-7.49, -3.31, 42.68], [-6.77, 2.16, 42.68], [-5.62, -3.19, 41.25], [-5.91, -0.83, 41.25], [-8.35, -0.32, 41.25], [-4.87, 0.73, 39.82], [-7.49, -3.31, 39.81], [-6.77, 2.16, 39.81], [-5.62, -3.19, 38.38], [-5.91, -0.83, 38.38], [-8.35, -0.32, 38.38], [-4.87, 0.73, 36.95], [-7.49, -3.31, 36.95], [-6.77, 2.16, 36.95], [-5.62, -3.19, 35.51], [-5.91, -0.82, 35.52], [-8.35, -0.33, 35.52], [-4.86, 0.73, 34.1], [-7.51, -3.3, 34.11], [-6.75, 2.15, 34.1], [-5.61, -3.21, 32.66], [-5.85, -0.85, 32.61], [-8.38, -0.34, 32.61], [-4.83, 0.71, 31.25], [-7.64, -3.33, 31.44], [-6.69, 2.15, 31.35]], "largest_force_eV_per_A": 0.072}, "notes_on_the_results": {"warnings": ["Alone, the slab of Mg₃Nb₆O₁₁ has states deep in its gap, as a face that isn't fully reconstructed does. Its bare levels, the dipole and the work may therefore be far from a real surface's, and so may the line-up where the crystals hardly bond.", "The slab of FeAs₂ carries a field, by which its levels are put 0.15 eV lower at the interface than in its middle. The values are less sure for that.", "Alone, the slab of FeAs₂ has states deep in its gap, as a face that isn't fully reconstructed does. Its bare levels, the dipole and the work may therefore be far from a real surface's, and so may the line-up where the crystals hardly bond.", "The joined cell has next to no gap in r²SCAN, so the offsets depend on how the states there are filled."]}, "run_times": ["structure search with the learned potential PET-MAD and D3 (216 atoms): 365 s on 16 vCPUs (AMD EPYC).", "r²SCAN+rVV10 potentials and edges of a bulk crystal in our DFT code, 2 runs (6 to 20 atoms): 6 to 11 s each on 16 vCPUs (AMD EPYC).", "HSE06 band edges of a bulk crystal in our DFT code, 2 runs (6 to 20 atoms): 8 to 12 s each on 16 vCPUs (AMD EPYC).", "r²SCAN+rVV10 relaxation of a slab in our DFT code, 3 runs (96 to 216 atoms): 288 to 3,911 s each on 16 vCPUs (AMD EPYC, Intel Xeon).", "r²SCAN+rVV10 single point of a slab in our DFT code, 3 runs (96 to 216 atoms): 63 to 580 s each on 16 vCPUs (AMD EPYC, Intel Xeon)."]}